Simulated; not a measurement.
{"material": "amorphous Si₅₇Mg₃₂Sc₁₁ oxide", "family": "silicate, aluminate and oxynitride glasses", "design": {"Al": 0, "Mg": 32, "Sr": 0, "La": 0, "Y": 0, "Sc": 11, "Ta": 0, "Ti": 0, "nitrogen": 0}, "nominal_atomic_percent": {"Si": 21.71, "Mg": 12.19, "Sc": 4.19, "O": 61.91}, "method": "One small cell of this glass, which a learned potential quenched from the melt. r²SCAN in the DFT code relaxed the atoms without spin, in a cell whose volume the potential had set, and HSE06 was run on the result. A gap lies between a cell's highest filled and lowest empty levels at Γ, so tail and defect states count. The formation energy is from the elements' crystals and O₂ and N₂ molecules, with no correction. The quench is many orders of magnitude faster than any real melt's, and the glass has no hydrogen or pores, so a deposited film may be denser or lighter. This composition may crystallise or unmix when it is really melted.", "check_against_measurements": "None of these values has been checked against measurements.", "atoms_in_the_cell": {"Mg": 9, "O": 49, "Sc": 4, "Si": 17}, "shows_crystalline_order": false, "formation_energy_ev_per_atom": -3.024, "r2scan_gap_ev": 4.075, "hse06_gap_ev": 5.46, "relaxation": {"converged": true, "steps": 7, "energy_change_ev": -0.11, "largest_force_left_ev_per_angstrom": 0.054}, "structure_from_the_learned_potential": {"cubic_cell_side_angstrom": 10.144, "positions_angstrom": {"Mg": [[5.325, 0.524, 1.243], [5.327, 4.057, 0.655], [0.063, 0.371, 9.216], [0.073, 4.311, 3.94], [3.663, 3.552, 6.0], [8.22, 8.879, 0.713], [1.054, 1.605, 5.533], [6.302, 8.712, 3.813], [3.136, 5.628, 8.97]], "O": [[6.253, 2.217, 0.703], [8.582, 3.447, 0.742], [3.249, 5.387, 4.429], [0.94, 5.398, 5.68], [3.223, 5.267, 7.012], [3.483, 3.885, 9.89], [1.305, 2.367, 9.433], [5.456, 7.062, 3.184], [2.658, 7.559, 5.746], [1.555, 6.824, 9.369], [4.907, 6.243, 9.524], [8.63, 4.83, 6.096], [6.955, 7.6, 9.94], [6.14, 4.911, 5.423], [7.37, 1.559, 5.143], [1.368, 5.132, 2.652], [7.945, 7.62, 4.146], [6.424, 0.416, 7.359], [8.596, 0.776, 0.282], [3.976, 4.01, 2.48], [9.016, 10.042, 4.077], [9.831, 2.405, 4.403], [7.924, 1.805, 2.638], [4.372, 1.24, 2.889], [9.722, 6.673, 7.638], [10.123, 1.452, 7.429], [3.218, 6.562, 1.762], [3.798, 1.319, 9.74], [2.116, 2.696, 6.839], [8.598, 4.87, 3.079], [2.031, 10.073, 5.261], [5.946, 7.875, 7.504], [6.924, 3.094, 7.236], [1.856, 9.733, 9.583], [6.696, 5.224, 1.516], [4.342, 9.116, 0.331], [9.349, 5.913, 0.77], [3.979, 9.596, 7.842], [9.656, 8.587, 9.494], [6.507, 9.225, 1.923], [2.719, 2.487, 4.317], [9.78, 8.228, 2.238], [5.199, 9.357, 5.418], [0.232, 4.171, 7.954], [0.98, 8.721, 7.322], [6.937, 5.559, 7.993], [2.317, 2.262, 1.591], [0.339, 8.064, 4.803], [4.897, 2.029, 5.946]], "Sc": [[6.844, 5.819, 3.743], [0.852, 6.801, 1.254], [5.308, 7.509, 1.221], [3.893, 0.674, 4.821]], "Si": [[3.406, 9.864, 9.382], [0.897, 2.687, 7.881], [9.291, 8.456, 3.771], [2.981, 5.36, 2.798], [6.231, 6.827, 8.734], [3.332, 2.504, 2.818], [5.393, 9.313, 7.064], [2.528, 5.97, 5.761], [6.438, 1.772, 6.444], [8.56, 1.459, 4.054], [2.739, 2.49, 0.025], [7.85, 2.009, 1.015], [0.454, 7.731, 8.535], [1.462, 8.654, 5.799], [9.946, 5.292, 6.902], [7.092, 4.624, 6.684], [8.325, 4.896, 1.449]]}}, "structure_relaxed_by_dft": {"cubic_cell_side_angstrom": 10.144, "positions_angstrom": {"Mg": [[5.313, 0.522, 1.231], [5.36, 4.041, 0.615], [0.032, 0.355, 9.245], [0.121, 4.284, 3.887], [3.661, 3.518, 6.037], [8.195, 8.87, 0.732], [1.009, 1.573, 5.61], [6.28, 8.645, 3.826], [3.137, 5.653, 8.968]], "O": [[6.263, 2.203, 0.707], [8.615, 3.399, 0.725], [3.24, 5.428, 4.394], [0.931, 5.369, 5.634], [3.221, 5.246, 6.986], [3.492, 3.911, 9.897], [1.297, 2.395, 9.469], [5.495, 6.982, 3.157], [2.633, 7.549, 5.788], [1.555, 6.846, 9.339], [4.91, 6.266, 9.496], [8.617, 4.796, 6.1], [6.942, 7.612, 9.954], [6.135, 4.913, 5.44], [7.41, 1.594, 5.181], [1.38, 5.155, 2.606], [7.94, 7.61, 4.161], [6.446, 0.418, 7.368], [8.573, 0.73, 0.322], [3.996, 4.036, 2.477], [9.007, 10.038, 4.062], [9.861, 2.389, 4.402], [7.903, 1.822, 2.659], [4.377, 1.26, 2.913], [9.726, 6.663, 7.6], [10.11, 1.462, 7.467], [3.231, 6.582, 1.709], [3.798, 1.348, 9.779], [2.134, 2.641, 6.88], [8.638, 4.86, 3.051], [2.036, 10.073, 5.286], [5.942, 7.895, 7.499], [6.88, 3.109, 7.281], [1.842, 9.789, 9.559], [6.738, 5.182, 1.481], [4.326, 9.135, 0.311], [9.357, 5.875, 0.715], [3.985, 9.649, 7.842], [9.652, 8.542, 9.519], [6.454, 9.21, 1.951], [2.729, 2.523, 4.336], [9.729, 8.2, 2.231], [5.177, 9.381, 5.42], [0.271, 4.176, 7.937], [0.933, 8.747, 7.32], [6.958, 5.582, 8.004], [2.335, 2.296, 1.619], [0.348, 8.073, 4.778], [4.917, 2.011, 5.945]], "Sc": [[6.887, 5.786, 3.739], [0.799, 6.817, 1.207], [5.287, 7.525, 1.199], [3.886, 0.686, 4.831]], "Si": [[3.391, 9.909, 9.381], [0.904, 2.682, 7.918], [9.276, 8.45, 3.767], [2.991, 5.393, 2.756], [6.235, 6.853, 8.731], [3.354, 2.539, 2.842], [5.389, 9.337, 7.071], [2.52, 5.956, 5.739], [6.457, 1.777, 6.464], [8.572, 1.462, 4.057], [2.735, 2.519, 0.047], [7.853, 1.99, 1.028], [0.433, 7.726, 8.516], [1.448, 8.653, 5.805], [9.949, 5.276, 6.875], [7.083, 4.628, 6.7], [8.354, 4.847, 1.426]]}}, "run_times": ["a learned potential's quench at 7 K/ps in LAMMPS, 4 melts to a run, 4 runs (399 atoms): 4,767 to 5,660 s each on 4 vCPUs (AMD EPYC).", "a learned potential's quench of 6 small cells in LAMMPS (81 atoms): 290 s on 4 vCPUs (AMD EPYC).", "r²SCAN relaxation, 6 runs (79 to 81 atoms): 33 to 104 s each on 16 vCPUs (Intel Xeon).", "r²SCAN single point, 6 runs (79 to 81 atoms): 7 to 14 s each on 16 vCPUs (Intel Xeon).", "HSE06 single point, 6 runs (79 to 81 atoms): 16 to 38 s each on 16 vCPUs (Intel Xeon)."]}